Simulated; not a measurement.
{"material": "Im-3m Ir₃Ge₇(100) on P4/nmm Bi₂OS₂(001)", "family": "metals on semiconductors and insulators", "design": {"substrate": "Bi2OS2", "film": "Ir3Ge7", "fit": 1}, "method": "One abrupt interface between two stoichiometric slabs in vacuum, at 0 K, with the film strained to the substrate. Indices are on the axes of each space group's standard setting. Each crystal was relaxed beforehand in r²SCAN+rVV10 in VASP. The learned potential PET-MAD ranked its faces and endings, and with D3 chose the arrangement, and but for magnetic metals and some other magnets set the film's thinning and inner displacements and each slab's far face, which DFT holds as they are. r²SCAN+rVV10 in our DFT code (PAW, 480 eV, dipole correction) relaxed up to 6 Å on each side of the interface, and the same atoms of each slab alone, for up to three pairs of endings. The values are those of the pair with the highest work of separation less the cost of its two cuts, which is the potential's less what the bare slabs gain in DFT. Band edges are those of the unstrained bulk crystals in HSE06, plus any spin–orbit shift, lined up by the atoms' potentials in each slab's middle, and followed to the interface along any field there. The spin–orbit shifts of Bi₂OS₂ are HSE06's own, on that build. They're how far the whole zone's edges move, against the mean potential, when the coupling is turned on.", "check_against_measurements": {"summary": "The barriers were compared with published measurements on 249 pairs, whatever face was measured and with a pair's two barriers related by its measured gap, and were 0.45 eV off for electrons and 0.53 for holes (root mean square), with the largest misses on wide gaps. Their differences between two substrates under one metal beat predicting none, though for electrons only narrowly without the gaps of over 5 eV, but those between two metals on one substrate didn't: they were 0.44 eV off against 0.38, though 70% of those measured at 0.2 eV or more had the right sign. The works were compared with those of 62 pairs, mostly from liquid drops on ceramics or glass and then raised by 28% (the median by which the solid metals' calculated surface energies exceed their liquids' measured surface tensions), and were 0.76 J/m² too high on average, most of all on nitrides, SiC and diamond, and their differences were worse than predicting none (1.04 against 0.54 J/m²). The dipole is unchecked. Where two metals' barriers were calculated to differ by 0.65 eV or more, the measured difference was typically a third of that, so a ranking of metals is the calculation's, and may not hold in real contacts. The 25 electron barriers that were calculated at 0.6 eV or less, with 1.5 eV or more for holes, were 0.5 eV too low on average. About a fifth of the library was added after this comparison: most of its magnets, ordered alloys and semimetals, every crystal of over 24 atoms, and those with Pr, Nd or a noble gas. Eleven electron barriers with those metals, seven of them Cr's, were then 0.77 eV off, or 0.43 without Cr on BN, which was 2.2 eV too low. Three more were stopped unfinished.", "properties": {"electron barrier": {"bar": "missed, with an error in a change of substrate of 0.63 eV, against a bar of 0.40 and 1.31 for predicting no change", "least_change_taken_as_resolved": "0.65 eV"}, "hole barrier": {"bar": "missed, with an error in a change of substrate of 0.80 eV, against a bar of 0.40 and 1.71 for predicting no change", "least_change_taken_as_resolved": "0.8 eV"}}, "failed": {"a barrier's change between two metals on one substrate": "an error of 0.44 eV, against a bar of 0.40 and 0.38 for predicting no change", "work of separation": "an error in a change of 1.04 J/m², against a bar of 0.45 and 0.54 for predicting no change"}}, "known_limit": "Against measurements of liquid metals on crystals with a gap, this method's works of separation did worse than predicting no change. They are those of ideal, clean faces, and can be many times the measured ones, above all on diamond, SiC and nitrides.", "warnings": ["Nothing tests how far the two crystals would react in time, or whether this interface could be grown. Other faces, endings or oxygen contents can give very different values."], "caution": "Some of these results are doubtful; see the notes after them.", "substrate": {"formula": "Bi2OS2", "space_group": "P4/nmm", "lattice_lengths_A": [3.951, 3.951, 13.92], "face": "(001)", "cells_in_the_ending": 1, "outer_planes_before_relaxing": "S, Bi at 0.4 Å, S at 2.9 Å", "on_the_relaxed_bare_face": "each element's outermost atom lies at a depth of 0.0 Å for S, 0.3 Å for Bi and 5.4 Å for O", "hse06_gap_eV": 0.66, "r2scan_rvv10_gap_without_spin_orbit_coupling_eV": 1.16, "spin_orbit_coupling_included": true, "bare_ionisation_energy_eV": 5.43, "bare_electron_affinity_eV": 4.76}, "film": {"formula": "Ir3Ge7", "space_group": "Im-3m", "lattice_lengths_A": [8.674, 8.674, 8.674], "face": "(100)", "cells_in_the_ending": 1, "outer_planes_before_relaxing": "IrGe₄, Ir₄Ge₄ at 1.5 Å, IrGe₄ at 2.9 Å", "on_the_relaxed_bare_face": "each element's outermost atom lies at a depth of 0.0 Å for Ge and 0.5 Å for Ir", "note": "The lattice lengths are the unstrained crystal's, and the bare levels the strained film's.", "bare_work_function_eV": 4.67}, "fit": "1 cell of Ir₃Ge₇(100) on 5 of Bi₂OS₂(001), with [010] along [120], in 78.0 Å² and 160 atoms; the film is strained by +1.8% and +1.8% in the plane and −1.2% along its normal", "values": {"electron_barrier_eV": null, "hole_barrier_eV": null, "work_of_separation_J_per_m2": 0.7, "shortest_distance_across_A": 2.34, "interface_dipole_eV": null}, "standard_errors": {"electron_barrier_eV": null, "hole_barrier_eV": null, "interface_dipole_eV": null}, "definitions": {"electron_barrier_eV": "The substrate's conduction edge less the Fermi level.", "hole_barrier_eV": "The Fermi level less the substrate's valence edge.", "work_of_separation_J_per_m2": "The energy to part the interface into two relaxed slabs, with the film still strained.", "shortest_distance_across_A": "The shortest distance between an atom of the substrate and one of the film.", "interface_dipole_eV": "How far joining raises the film's levels against the substrate's, from where a common vacuum level puts them.", "standard_errors": "Rough allowances for tied endings, a field in a slab, charge in r²SCAN's bands or a semimetal's gap on the k-mesh. They aren't statistical, and leave out the method's own error."}, "search": ["the learned potential PET-MAD, with D3's dispersion, relaxed 30 placings of 3 pairs of endings, and has a work of separation of 0.69 J/m² for this one", "Bi₂OS₂ ends, before relaxing and in one cell of its face, in S, Bi at 0.4 Å, S at 2.9 Å", "Ir₃Ge₇ ends, before relaxing and in one cell of its face, in IrGe₄, Ir₄Ge₄ at 1.5 Å, IrGe₄ at 2.9 Å"], "other_endings": null, "bonding": "shortest distance across 2.34 Å (Ir–S, the film's atom first); contacts within 1.17 times their covalent radii and 0.7 Å of both atoms' shortest: Ir–S 1.3 per nm² at 2.34 Å, Ge–S 1.3 per nm² at 2.56 Å", "structure": {"cell_A": [[3.951, 7.902, 0.0], [-7.902, 3.951, 0.0], [0.0, 0.0, 53.76]], "symbols": "S Bi S Bi O O Bi S Bi S S Bi S Bi O O Bi S Bi S S Bi S Bi O O Bi S Bi S S Bi S Bi O O Bi S Bi S S Bi S Bi O O Bi S Bi S S Bi S Bi O O Bi S Bi S S Bi S Bi O O Bi S Bi S S Bi S Bi O O Bi S Bi S S Bi S Bi O O Bi S Bi S S Bi S Bi O O Bi S Bi S Ge Ge Ge Ge Ge Ge Ir Ir Ir Ir Ir Ge Ge Ge Ge Ir Ge Ge Ge Ge Ge Ge Ge Ge Ge Ge Ir Ir Ir Ir Ir Ge Ge Ge Ge Ir Ge Ge Ge Ge Ge Ge Ge Ge Ge Ge Ir Ir Ir Ir Ir Ge Ge Ge Ge Ir Ge Ge Ge Ge", "substrate_atoms": 100, "positions_from_the_learned_potential_A": [[-3.95, 5.93, 7.14], [-1.98, 3.95, 7.48], [-1.97, 3.95, 9.96], [-3.95, 5.93, 11.3], [-3.95, 3.95, 12.55], [-1.98, 5.93, 12.55], [-1.98, 3.95, 13.81], [-3.95, 5.93, 15.16], [-3.95, 5.93, 17.66], [-1.98, 3.95, 18.03], [-3.95, 5.93, 21.0], [-1.98, 3.95, 21.36], [-1.98, 3.95, 23.87], [-3.95, 5.93, 25.22], [-3.95, 3.95, 26.47], [-1.98, 5.93, 26.47], [-1.98, 3.95, 27.73], [-3.97, 5.87, 29.1], [-3.93, 5.99, 31.59], [-1.96, 4.04, 32.14], [-3.95, 9.88, 7.14], [-1.98, 7.9, 7.48], [-1.97, 7.9, 9.96], [-3.95, 9.88, 11.3], [-3.95, 7.9, 12.55], [-1.98, 9.88, 12.55], [-1.98, 7.9, 13.81], [-3.95, 9.88, 15.16], [-3.95, 9.88, 17.66], [-1.98, 7.9, 18.03], [-3.95, 9.88, 21.0], [-1.98, 7.9, 21.36], [-1.98, 7.9, 23.87], [-3.95, 9.88, 25.22], [-3.95, 7.9, 26.47], [-1.98, 9.88, 26.47], [-1.98, 7.9, 27.73], [-3.92, 9.87, 29.0], [-4.04, 9.83, 31.53], [-1.94, 7.89, 31.49], [0.0, 1.98, 7.14], [-5.93, 3.95, 7.48], [-5.93, 3.95, 9.96], [0.0, 1.98, 11.3], [0.0, 0.0, 12.55], [-5.93, 5.93, 12.55], [-5.93, 3.95, 13.81], [0.0, 1.98, 15.16], [0.0, 1.98, 17.66], [-5.93, 3.95, 18.03], [0.0, 1.98, 21.0], [-5.93, 3.95, 21.36], [-5.93, 3.95, 23.87], [0.0, 1.98, 25.22], [0.0, 0.0, 26.47], [-5.93, 5.93, 26.47], [-5.93, 3.95, 27.73], [0.01, 1.99, 29.03], [-0.03, 2.0, 31.56], [-5.92, 3.85, 32.16], [0.0, 5.93, 7.14], [1.97, 3.95, 7.48], [1.98, 3.95, 9.96], [-0.0, 5.93, 11.3], [0.0, 3.95, 12.55], [1.98, 5.93, 12.55], [1.98, 3.95, 13.81], [-0.0, 5.93, 15.16], [-0.0, 5.93, 17.66], [1.98, 3.95, 18.03], [-0.0, 5.93, 21.0], [1.98, 3.95, 21.36], [1.98, 3.95, 23.87], [-0.0, 5.93, 25.22], [0.0, 3.95, 26.47], [1.98, 5.93, 26.47], [1.98, 3.95, 27.73], [-0.03, 5.85, 29.04], [0.05, 5.97, 31.56], [-5.95, 7.85, 31.73], [-3.95, 1.98, 7.14], [1.97, 7.9, 7.48], [1.98, 7.9, 9.96], [-3.95, 1.98, 11.3], [0.0, 7.9, 12.55], [-1.98, 1.98, 12.55], [1.98, 7.9, 13.81], [-3.95, 1.98, 15.16], [-3.95, 1.98, 17.66], [1.98, 7.9, 18.03], [-3.95, 1.98, 21.0], [1.98, 7.9, 21.36], [1.98, 7.9, 23.87], [-3.95, 1.98, 25.22], [0.0, 7.9, 26.47], [-1.98, 1.98, 26.47], [1.98, 7.9, 27.73], [-3.97, 2.1, 29.16], [0.04, 9.79, 31.65], [1.99, 7.91, 31.17], [-5.96, 6.83, 46.62], [-0.05, 8.79, 46.62], [-3.37, 8.95, 45.74], [-0.65, 0.79, 45.74], [2.08, 6.25, 45.74], [-6.1, 3.51, 45.74], [-2.01, 4.86, 45.12], [-6.6, 5.58, 44.2], [-5.32, 8.13, 44.21], [1.24, 8.19, 44.2], [-1.32, 9.47, 44.2], [-3.11, 2.69, 45.02], [-0.93, 7.04, 44.93], [-4.19, 5.96, 44.97], [0.16, 3.78, 44.99], [-2.01, 4.9, 42.67], [-0.71, 0.98, 42.88], [-3.32, 8.79, 42.88], [-5.92, 3.58, 42.88], [1.89, 6.18, 42.88], [-0.04, 8.83, 42.15], [-5.97, 6.85, 42.15], [-1.36, 2.93, 41.41], [-2.67, 6.85, 41.4], [-3.97, 4.23, 41.41], [-0.06, 5.54, 41.4], [-3.99, 10.82, 41.37], [-0.67, 7.58, 39.99], [-3.36, 2.2, 39.99], [-4.71, 6.23, 39.99], [0.68, 3.55, 39.99], [-4.98, 8.84, 39.99], [-6.95, 4.89, 39.99], [1.93, 7.86, 39.99], [-2.01, 9.82, 39.99], [-3.99, 10.82, 38.6], [-2.67, 6.85, 38.53], [-1.37, 2.97, 38.5], [-0.11, 5.52, 38.51], [-3.92, 4.25, 38.58], [-5.96, 6.85, 37.84], [-0.05, 8.81, 37.85], [-3.3, 8.84, 37.16], [-0.66, 0.96, 37.12], [1.92, 6.16, 37.15], [-5.88, 3.58, 37.21], [-2.09, 4.93, 37.07], [-6.5, 5.54, 35.79], [-5.28, 8.12, 35.83], [1.24, 8.16, 35.82], [-1.29, 9.51, 35.78], [-3.0, 2.81, 35.5], [-0.93, 6.79, 35.42], [-3.97, 5.78, 35.39], [0.31, 3.7, 34.98], [-1.82, 4.65, 34.4], [-0.73, 0.84, 34.34], [-3.16, 8.43, 34.43], [-6.45, 3.38, 34.46], [2.13, 6.2, 34.39]], "relaxed_positions_A": [[-3.95, 5.93, 7.14], [-1.98, 3.95, 7.48], [-1.97, 3.95, 9.96], [-3.95, 5.93, 11.3], [-3.95, 3.95, 12.55], [-1.98, 5.93, 12.55], [-1.98, 3.95, 13.81], [-3.95, 5.93, 15.16], [-3.95, 5.93, 17.66], [-1.98, 3.95, 18.03], [-3.95, 5.93, 21.0], [-1.98, 3.95, 21.36], [-1.98, 3.95, 23.87], [-3.95, 5.93, 25.22], [-3.95, 3.95, 26.47], [-1.98, 5.93, 26.47], [-1.98, 3.95, 27.73], [-3.95, 5.9, 29.12], [-3.93, 5.94, 31.62], [-1.96, 4.02, 32.13], [-3.95, 9.88, 7.14], [-1.98, 7.9, 7.48], [-1.97, 7.9, 9.96], [-3.95, 9.88, 11.3], [-3.95, 7.9, 12.55], [-1.98, 9.88, 12.55], [-1.98, 7.9, 13.81], [-3.95, 9.88, 15.16], [-3.95, 9.88, 17.66], [-1.98, 7.9, 18.03], [-3.95, 9.88, 21.0], [-1.98, 7.9, 21.36], [-1.98, 7.9, 23.87], [-3.95, 9.88, 25.22], [-3.95, 7.9, 26.47], [-1.98, 9.88, 26.47], [-1.98, 7.9, 27.73], [-3.93, 9.86, 29.03], [-4.03, 9.84, 31.53], [-1.96, 7.89, 31.67], [0.0, 1.98, 7.14], [-5.93, 3.95, 7.48], [-5.93, 3.95, 9.96], [0.0, 1.98, 11.3], [0.0, 0.0, 12.55], [-5.93, 5.93, 12.55], [-5.93, 3.95, 13.81], [0.0, 1.98, 15.16], [0.0, 1.98, 17.66], [-5.93, 3.95, 18.03], [0.0, 1.98, 21.0], [-5.93, 3.95, 21.36], [-5.93, 3.95, 23.87], [0.0, 1.98, 25.22], [0.0, 0.0, 26.47], [-5.93, 5.93, 26.47], [-5.93, 3.95, 27.73], [0.01, 2.0, 29.03], [-0.02, 1.98, 31.54], [-5.92, 3.9, 32.02], [0.0, 5.93, 7.14], [1.97, 3.95, 7.48], [1.98, 3.95, 9.96], [0.0, 5.93, 11.3], [0.0, 3.95, 12.55], [1.98, 5.93, 12.55], [1.98, 3.95, 13.81], [0.0, 5.93, 15.16], [0.0, 5.93, 17.66], [1.98, 3.95, 18.03], [0.0, 5.93, 21.0], [1.98, 3.95, 21.36], [1.98, 3.95, 23.87], [0.0, 5.93, 25.22], [0.0, 3.95, 26.47], [1.98, 5.93, 26.47], [1.98, 3.95, 27.73], [-0.03, 5.87, 29.05], [0.01, 5.94, 31.58], [-5.94, 7.86, 31.73], [-3.95, 1.98, 7.14], [1.97, 7.9, 7.48], [1.98, 7.9, 9.96], [-3.95, 1.98, 11.3], [0.0, 7.9, 12.55], [-1.98, 1.98, 12.55], [1.98, 7.9, 13.81], [-3.95, 1.98, 15.16], [-3.95, 1.98, 17.66], [1.98, 7.9, 18.03], [-3.95, 1.98, 21.0], [1.98, 7.9, 21.36], [1.98, 7.9, 23.87], [-3.95, 1.98, 25.22], [0.0, 7.9, 26.47], [-1.98, 1.98, 26.47], [1.98, 7.9, 27.73], [-3.97, 2.06, 29.16], [0.03, 9.82, 31.65], [1.98, 7.9, 31.29], [-5.9, 6.84, 46.64], [0.01, 8.79, 46.64], [-3.31, 8.96, 45.76], [-0.59, 0.8, 45.76], [2.15, 6.26, 45.76], [-6.04, 3.52, 45.76], [-1.95, 4.87, 45.15], [-6.54, 5.59, 44.22], [-5.26, 8.14, 44.23], [1.3, 8.2, 44.23], [-1.25, 9.47, 44.22], [-3.05, 2.7, 45.04], [-0.87, 7.05, 44.95], [-4.13, 5.97, 44.99], [0.23, 3.79, 45.01], [-1.95, 4.91, 42.69], [-0.65, 0.98, 42.9], [-3.26, 8.8, 42.9], [-5.86, 3.58, 42.9], [1.95, 6.19, 42.9], [0.02, 8.84, 42.17], [-5.9, 6.86, 42.17], [-1.3, 2.94, 41.43], [-2.61, 6.86, 41.43], [-3.91, 4.24, 41.43], [0.01, 5.55, 41.43], [-3.93, 10.82, 41.39], [-0.61, 7.59, 40.01], [-3.3, 2.21, 40.01], [-4.64, 6.24, 40.01], [0.74, 3.56, 40.01], [-4.92, 8.84, 40.01], [-6.89, 4.9, 40.01], [1.99, 7.86, 40.01], [-1.95, 9.83, 40.01], [-3.93, 10.83, 38.63], [-2.61, 6.85, 38.56], [-1.31, 2.99, 38.54], [-0.05, 5.53, 38.54], [-3.87, 4.26, 38.6], [-5.9, 6.86, 37.86], [0.03, 8.83, 37.88], [-3.23, 8.86, 37.2], [-0.6, 0.98, 37.15], [2.01, 6.15, 37.18], [-5.83, 3.56, 37.22], [-2.03, 4.94, 37.08], [-6.43, 5.55, 35.8], [-5.19, 8.11, 35.82], [1.29, 8.15, 35.83], [-1.21, 9.49, 35.81], [-2.94, 2.82, 35.54], [-0.85, 6.72, 35.5], [-3.91, 5.72, 35.42], [0.39, 3.67, 34.94], [-1.72, 4.6, 34.38], [-0.63, 0.83, 34.43], [-3.01, 8.26, 34.56], [-6.33, 3.4, 34.49], [2.19, 6.21, 34.46]], "largest_force_eV_per_A": 0.042}, "notes_on_the_results": {"warnings": ["The comparison with measurements had no search of the whole zone, and took every spin–orbit shift from r²SCAN, so it doesn't test how the edges of Bi₂OS₂ are found here."], "why_null": "Values of other_endings, electron_barrier_eV, hole_barrier_eV and interface_dipole_eV that aren't known to be sound are left out."}, "run_times": ["structure search with the learned potential PET-MAD and D3 (160 atoms): 385 s on 16 vCPUs (AMD EPYC).", "r²SCAN+rVV10 potentials and edges of a bulk crystal in our DFT code (10 atoms): 5 s on 16 vCPUs (AMD EPYC).", "HSE06 band edges of a bulk crystal in our DFT code (10 atoms): 9 s on 16 vCPUs (AMD EPYC).", "r²SCAN+rVV10 relaxation of a slab in our DFT code, 7 runs (60 to 160 atoms): 69 to 958 s each on 16 vCPUs (Intel Xeon).", "r²SCAN+rVV10 single point of a slab in our DFT code, 3 runs (160 atoms): 262 to 759 s each on 60 vCPUs (Intel Xeon).", "r²SCAN+rVV10 single point of a slab in our DFT code, 4 runs (60 to 100 atoms): 83 to 221 s each on 16 vCPUs (Intel Xeon).", "HSE06 band edges of Bi₂OS₂, at listed points and over the zone, in our DFT code (10 atoms): 23 s on 16 vCPUs (Intel Xeon).", "HSE06 band edges of Bi₂OS₂ over the zone, without and with spin–orbit coupling, each started from r²SCAN, in our DFT code (10 atoms): 63 s on 16 vCPUs (Intel Xeon)."]}